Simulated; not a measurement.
{"formula": "La5InSe8", "space_group": "I-4", "property": "Raman spectrum", "method": {"name": "harmonic modes at Γ, from force constants by displacements in r²SCAN+rVV10, and Born charges and Raman tensors by perturbation theory in r²SCAN, with Placzek's formula for a powder's areas at 532 nm and 300 K, off resonance", "program": "The DFT code, with our own scripts for the modes, their symmetries and their areas", "known_error": "In our tests on 40 insulators, half of 110 measured Raman lines were met within 1.4%, and nine in ten within 7%; the line of largest area was the one that is measured strongest in 8 of 10 crystals (whose spectra we took from memory), and no efficiency was set against a measured one."}, "notes": ["Strongest means of largest area. Widths aren't calculated, and a narrow line may stand taller.", "Only a few kinds of bond are examined in naming a mode's motion, so it may also stretch others.", "Stability away from Γ wasn't calculated."], "caution": "Some of these results are doubtful; see the notes after them.", "structure": {"cell": {"a": 9.14, "c": 9.047}, "sites": [["La", "2a", 0, 0, 0], ["La", "8g", 0.1323, 0.248, 0.6203], ["In", "2c", 0, 0.5, 0.25], ["Se", "8g", 0.075, 0.3196, 0.9396], ["Se", "8g", 0.0769, 0.1666, 0.2998]], "relaxed_in": "r²SCAN+rVV10", "starting_structure": "a guess, made by putting other elements into another crystal's structure, and relaxing or resizing it with learned potentials"}, "values": {"lines_allowed_by_symmetry": 29, "strongest_line_cm-1": 120, "strongest_line_percent_of_area": 19, "strongest_line_efficiency_1e-9_per_cm_per_sr": 1900, "total_efficiency_1e-9_per_cm_per_sr": 9800, "lines": [{"frequency_cm-1": 57, "symmetry": "B", "area_percent_of_strongest": 6, "kinetic_energy_and_motion": "In 76%, La 17%"}, {"frequency_cm-1": 64, "symmetry": "E", "area_percent_of_strongest": 13, "kinetic_energy_and_motion": "In 60%, La 24%, Se 16%"}, {"frequency_cm-1": 68, "symmetry": "A", "area_percent_of_strongest": 18, "kinetic_energy_and_motion": "La 83%, Se 17%"}, {"frequency_cm-1": 73, "symmetry": "E", "area_percent_of_strongest": 11, "kinetic_energy_and_motion": "Se 44%, La 43%"}, {"frequency_cm-1": 78, "symmetry": "B", "area_percent_of_strongest": 8, "kinetic_energy_and_motion": "La 69%, Se 26%"}, {"frequency_cm-1": 83, "symmetry": "A", "area_percent_of_strongest": 56, "kinetic_energy_and_motion": "La 74%, Se 26%"}, {"frequency_cm-1": 86, "symmetry": "B", "area_percent_of_strongest": "<1", "kinetic_energy_and_motion": "La 65%, Se 28%"}, {"frequency_cm-1": 88, "symmetry": "E", "area_percent_of_strongest": 19, "kinetic_energy_and_motion": "Se 62%, La 30%"}, {"frequency_cm-1": 100, "symmetry": "E", "area_percent_of_strongest": 6, "kinetic_energy_and_motion": "Se 58%, La 38%"}, {"frequency_cm-1": 105, "symmetry": "E", "area_percent_of_strongest": 10, "kinetic_energy_and_motion": "Se 62%, La 34%"}, {"frequency_cm-1": 106, "symmetry": "A", "area_percent_of_strongest": 8, "kinetic_energy_and_motion": "Se 54%, La 46%"}, {"frequency_cm-1": 108, "symmetry": "B", "area_percent_of_strongest": 28, "kinetic_energy_and_motion": "La 56%, Se 43%"}, {"frequency_cm-1": 112, "symmetry": "A", "area_percent_of_strongest": "<1", "kinetic_energy_and_motion": "Se 93%"}, {"frequency_cm-1": 119, "symmetry": "B", "area_percent_of_strongest": 3, "kinetic_energy_and_motion": "La 53%, Se 45%"}, {"frequency_cm-1": 120, "symmetry": "A", "area_percent_of_strongest": 100, "kinetic_energy_and_motion": "Se 70%, La 30%"}, {"frequency_cm-1": 124, "symmetry": "E", "area_percent_of_strongest": 2, "kinetic_energy_and_motion": "Se 55%, La 44%; stretches La–Se"}, {"frequency_cm-1": 134, "symmetry": "B", "area_percent_of_strongest": 12, "kinetic_energy_and_motion": "Se 93%"}, {"frequency_cm-1": 134, "symmetry": "E", "area_percent_of_strongest": 2, "kinetic_energy_and_motion": "Se 56%, La 42%; stretches La–Se"}, {"frequency_cm-1": 142, "symmetry": "A", "area_percent_of_strongest": 47, "kinetic_energy_and_motion": "Se 69%, La 31%; stretches La–Se"}, {"frequency_cm-1": 143, "symmetry": "E", "area_percent_of_strongest": 5, "kinetic_energy_and_motion": "Se 71%, La 28%"}, {"frequency_cm-1": 144, "symmetry": "B", "area_percent_of_strongest": 15, "kinetic_energy_and_motion": "Se 62%, La 38%; stretches La–Se"}, {"frequency_cm-1": 148, "symmetry": "B", "area_percent_of_strongest": 6, "kinetic_energy_and_motion": "Se 60%, La 39%; stretches La–Se"}, {"frequency_cm-1": 150, "symmetry": "B", "area_percent_of_strongest": 12, "kinetic_energy_and_motion": "Se 94%"}, {"frequency_cm-1": 154, "symmetry": "E", "area_percent_of_strongest": 3, "kinetic_energy_and_motion": "La 64%, Se 35%; stretches La–Se"}, {"frequency_cm-1": 156, "symmetry": "A", "area_percent_of_strongest": 9, "kinetic_energy_and_motion": "Se 96%"}, {"frequency_cm-1": 158, "symmetry": "A", "area_percent_of_strongest": 86, "kinetic_energy_and_motion": "Se 76%, La 24%; stretches La–Se"}, {"frequency_cm-1": 169, "symmetry": "E", "area_percent_of_strongest": 10, "kinetic_energy_and_motion": "Se 96%; stretches La–Se"}, {"frequency_cm-1": 171, "symmetry": "A", "area_percent_of_strongest": 7, "kinetic_energy_and_motion": "Se 99%; stretches La–Se"}, {"frequency_cm-1": 173, "symmetry": "B", "area_percent_of_strongest": 22, "kinetic_energy_and_motion": "Se 99%"}], "optical_modes_by_where_symmetry_allows_them": {"Raman": "9A", "Raman and infrared": "10B + 10E"}, "mean_electronic_permittivity": 9.42}, "ground_state": {"method": "r²SCAN+rVV10", "program": "dft", "energy_above_hull_meV_per_atom": 16, "magnetic_order": "none"}, "notes_on_the_results": {"notes": ["The line at 158 cm⁻¹ is 86% as strong as the strongest, so a small error could make them change places.", "In the vibration at 120 cm⁻¹, with the largest move of an atom taken as 0.1 Å, the first-order changes of length include −0.08 to +0.10 Å for La–Se (3.01 to 3.33 Å long, and changing most at 3.04).", "For the three strongest lines, the sites with at least 15% of the kinetic energy are: Se2 (38%), Se1 (32%) and La2 (30%) in the A line at 120 cm⁻¹; Se1 (54%), La2 (24%) and Se2 (22%) in the A line at 158 cm⁻¹; La2 (74%) and Se1 (19%) in the A line at 83 cm⁻¹. An element's sites are numbered in the structure's order.", "With a least direct gap of only 1.29 eV in r²SCAN+rVV10, the Raman strengths are rough, and in our test a gap of 1.2 eV gave ZnO the wrong strongest line. They grow fast as a gap narrows, so any error in the gap shows in them, and a laser of 2.33 eV that is near the real gap, or above it, gives other strengths, by resonance.", "Polar modes are given at their transverse frequencies, with only the Raman area that is scattered within about 15 cm⁻¹ of those. Their longitudinal and oblique waves scatter at other frequencies, up to 207 cm⁻¹, and are left out of the lines, the total and the shares.", "The remaining notes are on the crystal's structure and ground state.", "At its size, the gap in r²SCAN+rVV10 is typically 20 to 40% too narrow, by our tests, and can be under half the real one."]}, "run_times": {"this_property": ["r²SCAN+rVV10 finite-difference Γ-point phonons with their ground state (14 atoms, 4×4×4 k-mesh): 5.0 min on 16 vCPUs (Intel Xeon).", "r²SCAN DFPT permittivity and Born charges with their ground state (14 atoms, 4×4×4 k-mesh, further k-points of its own for the field's response): 71 s on 16 vCPUs (Intel Xeon).", "r²SCAN DFPT Raman tensors and χ⁽²⁾ with their ground state (14 atoms, 3×3×3 k-mesh, 5×5×5 k-mesh for the density and further k-points of its own for the field's response): 7.4 min on 16 vCPUs (Intel Xeon).", "Together these used 3.6 vCPU-hours."]}}